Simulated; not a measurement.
{"property": "how strain changes a point defect's energies", "host": "4H-SiC", "formula": "SiC", "defect": "Cl on a site of C paired with an interstitial F", "symbol": "Cl_C–F_i", "method": "Plane-wave PAW DFT, in a supercell of 400 sites with one k-point at Γ, Gaussian smearing of 0.01 eV and no symmetry, at 0 K and without vibrations, dispersion or spin–orbit coupling. Each charge starts from its own lowest site, structure and spin, which a search of many sites, rebonded shapes and random moves had found in r²SCAN and HSE06, without strain and with an older build. HSE06 relaxed the atoms to 0.005 eV/Å without strain, and to 0.01 at each strain of the series. DD-r²SCAN and r²SCAN each moved the atoms again, without strain. Each method has its own lattice and elastic constants, and its cutoff's middle is 510 eV in HSE06, 570 eV in DD-r²SCAN and 570 eV in r²SCAN. DD-r²SCAN is a dielectric-dependent global hybrid on r²SCAN, whose 15.1% of exact exchange is the inverse of r²SCAN's optical permittivity. G₀W₀ gives only the slope of the host's gap, on r²SCAN's orbitals and lattice and among 6×6×2 k-points. Each relaxed cell was searched for lower electronic states, with an open shell's net spin held. A strained one starts from the unstrained structure and magnetic order, so another form may come lower under strain. Dipoles come from the stress less the perfect supercell's, averaged over the defect's own symmetry. Charged formation energies have Kumagai and Oba's correction, with r²SCAN's static permittivity and its slope in the strain. Their dipoles take the band edge's own slope, in place of the program's estimated offset.", "known_error": "Against measurements, and as a share of their mean size, HSE06 missed the volumes of 12 dopants in Si, Ge, GaAs and diamond by 20% on average, the pressure shifts of 16 levels in Si, Ge, GaAs and InP by 19%, and the traceless dipoles of 6 defects in Si and diamond by 26%, with every clear sign right. Most of those levels' shifts are largely the band's own. No other host was checked, and so no oxide or nitride.", "definitions": "Strain and stress are positive in tension. The conventional cell's a lies along x and its b in the plane of x and y, and tensors are listed as xx, yy, zz, yz, xz and xy. The elastic dipole is minus the formation energy's slope in the strain, with the atoms' chemical potentials fixed. The relaxation volume is that energy's slope in the pressure, where 1 Å³ is 6.24 meV/GPa. It's the crystal's change of volume at a fixed number of sites. An atom's listed neighbours are only its nearest, and may leave out bonds that are over about a tenth longer. A charged defect's values depend on where its electrons go, and have the Fermi level tied to the valence band's top unless they name the conduction band. Where a strain splits either edge, dipoles and slopes take its mean, while the series takes the highest valence state and the lowest conduction one. Under biaxial strain the crystal is a film on the named plane with a free face, and under uniaxial stress a bar along the named direction with free sides, both by linear elasticity. Slopes are for the printed orientation under each equivalent plane or direction. The series takes at each sign the one that lowers the energy most, as if the defect could turn. Each charge is oriented and turned by itself, so the difference of two charges' printed slopes needn't be a level's. The values hold only for the printed form and its copies under the host's symmetry. Any form on an unlike site or along an unlike bond (basal instead of along c, or the reverse) wasn't strained, though it can lie close in energy and have slopes of the other sign.", "notes": ["By the search it can also take the charge -1, at which it wasn't strained."], "host_crystal": {"space_group": "P6_3mc", "a_b_c_Å": {"HSE06": [3.073, 3.073, 10.056], "DD-r²SCAN": [3.069, 3.069, 10.048], "r²SCAN": [3.078, 3.078, 10.077]}, "volume_per_atom_Å3": {"HSE06": 10.28, "DD-r²SCAN": 10.25, "r²SCAN": 10.33}, "bulk_modulus_GPa": {"HSE06": 232, "DD-r²SCAN": 235, "r²SCAN": 227}, "elastic_constants_in_HSE06_GPa": {"C11": 528, "C12": 115, "C13": 57, "C33": 577, "C44": 171, "C66": 207}, "band_gap_eV": {"HSE06": 3.15, "DD-r²SCAN": 3.51, "r²SCAN": 2.61}, "gap_under_pressure_meV_per_GPa": {"HSE06": 2.3, "DD-r²SCAN": 3.0, "r²SCAN": 2.3, "G₀W₀": 4.4}, "dipole_to_add_per_unit_charge_for_the_conduction_band_in_HSE06_eV": [-2.6, -2.6, 6.8, 0.0, 0.0, 0.0]}, "states": [{"charge": 2, "net_spin_μB": 0, "structure_in_HSE06": {"point_group_within_0.1_Å": "m", "in_words": "One F lies between the sites, with 2 Si at 1.82 Å and 1 Si at 2.17 Å. One Cl has 2 Si at 2.13 to 2.21 Å, 1 F at 2.25 Å and 2 Si at 2.51 Å, and lies 0.44 Å from a site of C, which in the perfect crystal has 4 neighbours at a mean 1.88 Å. The host's other largest moves are Si by 0.61 Å, Si by 0.41 Å, Si by 0.34 Å and Si by 0.34 Å.", "nearest_atoms_Å": ["F -0.77 0.44 0.69", "Cl 0.77 -0.44 -0.69", "Si -1.34 -1.26 0.40", "Si 0.42 1.79 0.40", "Si 2.38 -1.37 0.36", "Si -2.61 1.51 0.25", "Si 0.52 -0.30 -2.87"]}, "Bader_charges_and_volumes_in_HSE06": "F -0.97 e and 8.0 Å³; Cl -0.89 e and 17.3 Å³; the perfect host's C -2.87 e and 16.3 Å³; the perfect host's Si +2.87 e and 4.3 Å³", "elastic_dipole_eV": {"HSE06": [30.0, 26.8, 19.2, 0.1, -0.2, -2.8], "DD-r²SCAN": [30.4, 27.0, 19.4, 0.1, -0.2, -2.9], "r²SCAN": [30.3, 27.1, 19.3, 0.1, -0.2, -2.8]}, "relaxation_volume_Å3": {"HSE06": 17.5, "DD-r²SCAN": 17.4, "r²SCAN": 18.0}, "relaxation_volume_with_the_Fermi_level_at_the_conduction_band_Å3": {"HSE06": 18.2, "DD-r²SCAN": 18.4, "r²SCAN": 18.8}, "slopes_of_the_formation_energy": {"meV_per_%_of_biaxial_strain": {"(0 0 1)": {"HSE06": -531, "DD-r²SCAN": -539, "r²SCAN": -540}}, "meV_per_%_of_strain_under_uniaxial_stress": {"[1 0 0], [0 1 0]": {"HSE06": -229, "DD-r²SCAN": -235, "r²SCAN": -235}, "[1 1 0]": {"HSE06": -171, "DD-r²SCAN": -174, "r²SCAN": -178}}}}, {"charge": 1, "net_spin_μB": 1, "structure_in_HSE06": {"point_group_within_0.04_Å": "1", "in_words": "One F lies between the sites, with 1 Si at 1.74 Å. One Cl has 1 Si at 2.06 Å, 1 F at 2.18 Å and 1 Si at 2.28 Å, and lies 0.34 Å from a site of C, which in the perfect crystal has 4 neighbours at a mean 1.88 Å. The host's other largest moves are Si by 0.60 Å, Si by 0.48 Å, Si by 0.38 Å and Si by 0.36 Å. The largest moments, in μB, are 0.24 on Si.", "nearest_atoms_Å": ["F 0.73 0.44 -0.69", "Cl -0.73 -0.44 0.69", "Si -0.42 -0.24 -1.80", "Si -2.44 -1.43 1.26", "Si 1.29 -1.37 1.20", "Si -0.52 2.03 1.27"]}, "Bader_charges_and_volumes_in_HSE06": "F -0.95 e and 8.0 Å³; Cl -0.88 e and 17.4 Å³", "elastic_dipole_eV": {"HSE06": [26.0, 29.7, 26.6, -2.3, -3.5, 1.2], "DD-r²SCAN": [26.3, 30.2, 27.3, -2.4, -3.5, 1.2], "r²SCAN": [26.3, 29.8, 26.5, -2.2, -3.3, 1.1]}, "relaxation_volume_Å3": {"HSE06": 18.9, "DD-r²SCAN": 19.0, "r²SCAN": 19.5}, "relaxation_volume_with_the_Fermi_level_at_the_conduction_band_Å3": {"HSE06": 19.3, "DD-r²SCAN": 19.5, "r²SCAN": 19.8}, "slopes_of_the_formation_energy": {"meV_per_%_of_biaxial_strain": {"(0 0 1)": {"HSE06": -504, "DD-r²SCAN": -515, "r²SCAN": -515}}, "meV_per_%_of_strain_under_uniaxial_stress": {"[1 0 0]": {"HSE06": -177, "DD-r²SCAN": -182, "r²SCAN": -185}, "[1 1 0]": {"HSE06": -223, "DD-r²SCAN": -229, "r²SCAN": -228}, "[0 1 0]": {"HSE06": -198, "DD-r²SCAN": -205, "r²SCAN": -205}}}}, {"charge": 0, "net_spin_μB": 0, "structure_in_HSE06": {"point_group_within_0.1_Å": "1", "in_words": "One F lies between the sites, with 1 Si at 1.73 Å. One Cl has 1 Si at 2.06 Å, 1 F at 2.19 Å and 1 Si at 2.28 Å, and lies 0.34 Å from a site of C, which in the perfect crystal has 4 neighbours at a mean 1.88 Å. The host's other largest moves are Si by 0.72 Å, Si by 0.48 Å, Si by 0.36 Å and Si by 0.35 Å.", "nearest_atoms_Å": ["F 0.73 0.44 -0.69", "Cl -0.73 -0.44 0.69", "Si -0.43 -0.24 -1.78", "Si -2.44 -1.43 1.25", "Si 1.28 -1.37 1.20", "Si -0.52 2.13 1.31"]}, "Bader_charges_and_volumes_in_HSE06": "F -0.95 e and 8.0 Å³; Cl -0.88 e and 17.4 Å³", "elastic_dipole_eV": {"HSE06": [25.6, 31.5, 28.5, -1.9, -3.1, 1.6], "DD-r²SCAN": [25.8, 32.2, 29.4, -1.8, -3.2, 1.7], "r²SCAN": [26.0, 31.4, 28.1, -1.8, -2.9, 1.5]}, "relaxation_volume_Å3": {"HSE06": 19.7, "DD-r²SCAN": 19.9, "r²SCAN": 20.1}, "slopes_of_the_formation_energy": {"meV_per_%_of_biaxial_strain": {"(0 0 1)": {"HSE06": -514, "DD-r²SCAN": -526, "r²SCAN": -524}}, "meV_per_%_of_strain_under_uniaxial_stress": {"[1 0 0]": {"HSE06": -168, "DD-r²SCAN": -171, "r²SCAN": -178}, "[1 1 0]": {"HSE06": -238, "DD-r²SCAN": -247, "r²SCAN": -241}, "[0 1 0]": {"HSE06": -204, "DD-r²SCAN": -212, "r²SCAN": -210}}}}], "levels": [{"transition": "(+2/+1)", "notes": ["These charges' lowest forms are different centres, on unlike sites. So this level and its shifts hold only if the defect can move from one to the other."], "above_the_valence_band_eV": {"HSE06": 2.25, "DD-r²SCAN": 2.35, "r²SCAN": 1.74}, "growth_of_its_distance_from_the_valence_band_meV_per_GPa": {"HSE06": 9, "DD-r²SCAN": 10, "r²SCAN": 9}, "growth_of_its_distance_from_the_conduction_band_meV_per_GPa": {"HSE06": -7, "DD-r²SCAN": -7, "r²SCAN": -7}}, {"transition": "(+1/0)", "above_the_valence_band_eV": {"HSE06": 2.46, "DD-r²SCAN": 2.65, "r²SCAN": 2.01}, "growth_of_its_distance_from_the_valence_band_meV_per_GPa": {"HSE06": 5, "DD-r²SCAN": 5, "r²SCAN": 4}, "growth_of_its_distance_from_the_conduction_band_meV_per_GPa": {"HSE06": -2, "DD-r²SCAN": -2, "r²SCAN": -2}}], "agreement_of_the_methods": "Each of the defect's volumes and slopes has 3 methods. Of the 19 that aren't close to zero, they agree on every sign, and their range is a median 3% of the largest size. They agree on the order of the charges' volumes.", "series_in_HSE06": {"hydrostatic_pressure": {"volume_change_%": [-1.5, 0.0, 1.5], "pressure_GPa": [3.6, 0.0, -3.38], "band_gap_eV": [3.153, 3.146, 3.138], "charge_+2": {"change_in_formation_energy_meV": [384, 0, -374], "the_same_at_the_conduction_band_meV": [398, 0, -391], "mean_distance_from_F_to_its_2_nearest_Si_Å": [1.817, 1.823, 1.828], "mean_distance_from_Cl_to_its_2_nearest_Si_Å": [2.163, 2.167, 2.17]}, "charge_+1": {"change_in_formation_energy_meV": [416, 0, -407], "the_same_at_the_conduction_band_meV": [423, 0, -415], "mean_distance_from_F_to_its_1_nearest_Si_Å": [1.737, 1.735, 1.733], "mean_distance_from_Cl_to_its_2_nearest_Si_Å": [2.165, 2.171, 2.178]}, "charge_0": {"change_in_formation_energy_meV": [432, 0, -424], "mean_distance_from_F_to_its_1_nearest_Si_Å": [1.734, 1.733, 1.731], "mean_distance_from_Cl_to_its_2_nearest_Si_Å": [2.164, 2.17, 2.177]}, "(+2/+1)_between_different_centres_above_the_valence_band_eV": [2.282, 2.249, 2.217], "(+1/0)_above_the_valence_band_eV": [2.476, 2.46, 2.443]}, "biaxial_strain_on_(0 0 1)": {"strain_%": [-2.0, -1.0, 0.0, 1.0, 2.0], "stress_GPa": [-13.7, -6.58, 0.0, 6.06, 11.62], "volume_change_per_unit_strain": 1.8, "band_gap_eV": [2.986, 3.073, 3.146, 3.145, 3.042], "rise_of_the_valence_top_beyond_its_mean_slope_meV": [13, 3, 0, 64, 161], "charge_+2": {"change_in_formation_energy_meV": [1085, 537, 0, -407, -749], "the_same_at_the_conduction_band_meV": [765, 391, 0, -409, -957], "mean_distance_from_F_to_its_2_nearest_Si_Å": [1.79, 1.807, 1.823, 1.838, 1.853], "mean_distance_from_Cl_to_its_2_nearest_Si_Å": [2.155, 2.162, 2.167, 2.171, 2.174]}, "charge_+1": {"change_in_formation_energy_meV": [999, 502, 0, -447, -868], "the_same_at_the_conduction_band_meV": [839, 429, 0, -448, -972], "mean_distance_from_F_to_its_1_nearest_Si_Å": [1.706, 1.72, 1.735, 1.749, 1.762], "mean_distance_from_Cl_to_its_2_nearest_Si_Å": [2.129, 2.149, 2.171, 2.195, 2.219]}, "charge_0": {"change_in_formation_energy_meV": [992, 506, 0, -522, -1058], "mean_distance_from_F_to_its_1_nearest_Si_Å": [1.702, 1.718, 1.733, 1.747, 1.759], "mean_distance_from_Cl_to_its_2_nearest_Si_Å": [2.124, 2.146, 2.17, 2.196, 2.224]}, "(+2/+1)_between_different_centres_above_the_valence_band_eV": [2.163, 2.214, 2.249, 2.21, 2.13], "(+1/0)_above_the_valence_band_eV": [2.453, 2.463, 2.46, 2.384, 2.27]}, "uniaxial_stress_along_[1 0 0]_unless_another_is_named": {"strain_%": [-1.0, 0.0, 1.0], "stress_GPa": [-5.12, 0.0, 4.87], "volume_change_per_unit_strain": 0.71, "band_gap_eV": [3.04, 3.146, 3.069], "rise_of_the_valence_top_beyond_its_mean_slope_meV": [55, 0, 50], "charge_+2": {"direction": ["[1 1 0]", null, "[1 0 0]"], "change_in_formation_energy_meV": [280, 0, -139], "the_same_at_the_conduction_band_meV": [67, 0, -293], "mean_distance_from_F_to_its_2_nearest_Si_Å": [1.802, 1.823, 1.822], "mean_distance_from_Cl_to_its_2_nearest_Si_Å": [2.161, 2.167, 2.167]}, "charge_+1": {"direction": ["[1 0 0]", null, "[1 1 0]"], "change_in_formation_energy_meV": [227, 0, -179], "the_same_at_the_conduction_band_meV": [121, 0, -256], "mean_distance_from_F_to_its_1_nearest_Si_Å": [1.728, 1.735, 1.741], "mean_distance_from_Cl_to_its_2_nearest_Si_Å": [2.153, 2.171, 2.172]}, "charge_0": {"direction": ["[1 0 0]", null, "[1 1 0]"], "change_in_formation_energy_meV": [161, 0, -245], "mean_distance_from_F_to_its_1_nearest_Si_Å": [1.724, 1.733, 1.738], "mean_distance_from_Cl_to_its_2_nearest_Si_Å": [2.152, 2.17, 2.173]}, "(+2/+1)_between_different_centres_above_the_valence_band_eV": [2.197, 2.249, 2.209], "(+1/0)_above_the_valence_band_eV": [2.393, 2.46, 2.394]}}, "run_times": ["HSE06 relaxation and search for lower states of the perfect supercell, in the DFT code (400 atoms): 40 s on one H200.", "HSE06 relaxation and search for lower states, in the DFT code, 3 runs (401 atoms): 44 to 51 s each on one H100.", "HSE06 relaxations and searches for lower states under strain of the perfect supercell, in the DFT code, 2 runs (400 atoms): 72 to 78 s each on one H200.", "HSE06 relaxations and searches for lower states under strain of the perfect supercell, in the DFT code, 2 runs (400 atoms): 73 to 140 s each on one H100.", "HSE06 relaxations and searches for lower states under strain, in the DFT code, 3 runs (401 atoms): 299 to 330 s each on one H100.", "DD-r²SCAN relaxation and search for lower states of the perfect supercell, in the DFT code (400 atoms): 55 s on one H200.", "DD-r²SCAN relaxation and search for lower states, in the DFT code, 3 runs (401 atoms): 57 to 74 s each on one H100.", "r²SCAN relaxation and search for lower states of the perfect supercell, in the DFT code (400 atoms): 135 s on 16 vCPUs (AMD EPYC).", "r²SCAN relaxation and search for lower states, in the DFT code, 3 runs (401 atoms): 397 to 597 s each on 16 vCPUs (AMD EPYC 9755, Intel Xeon)."]}